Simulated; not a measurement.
{"material": "P-3m1 Ge₂Sb₂Te₅(0001) on Pa-3 SrN₂O₆(111)", "family": "junctions of semiconductors and insulators", "design": {"substrate": "SrN2O6", "film": "Ge2Sb2Te5", "fit": 1}, "method": "One abrupt interface between two stoichiometric slabs in vacuum, at 0 K, with the film strained to the substrate. Indices are on the axes of each space group's standard setting. Each crystal was relaxed beforehand in r²SCAN+rVV10 in VASP. The learned potential PET-MAD ranked its faces and endings, and with D3 chose the arrangement, and but for magnetic metals and some other magnets set the film's thinning and inner displacements and each slab's far face, which DFT holds as they are. r²SCAN+rVV10 in our DFT code (PAW, 480 eV, dipole correction) relaxed up to 6 Å on each side of the interface, and the same atoms of each slab alone, for up to three pairs of endings. The values are those of the pair with the highest work of separation less the cost of its two cuts, which is the potential's less what the bare slabs gain in DFT. Band edges are those of the unstrained bulk crystals in HSE06, plus any spin–orbit shift from r²SCAN in VASP, lined up by the atoms' potentials in each slab's middle, and followed to the interface along any field there.", "check_against_measurements": {"summary": "The valence offsets were compared with published measurements on 103 pairs, whatever face was measured, and the conduction offsets on 40, many of them derived from measured gaps. They were 0.91 and 0.93 eV off (root mean square). Half of the valence offsets were within 0.38 eV, but 19 missed by over 1 eV, and the worst by 3.9 eV. Sorted afterwards, those with a face that is said to be made neutral by a partly filled plane, or with a warning of a field, did no better than predicting no change, and those with a gap of over 6 eV were about 1.2 eV off. The work and the dipole are unchecked. About a fifth of the library was added after this comparison: most of its magnets, ordered alloys and semimetals, every crystal of over 24 atoms, and those with Pr, Nd or a noble gas.", "properties": {"valence offset": {"bar": "missed, with a mean error in a change of 0.92 eV, against a bar of 0.35 and 1.76 for predicting no change", "least_change_taken_as_resolved": "0.95 eV"}, "conduction offset": {"bar": "missed, with a mean error in a change of 0.70 eV, against a bar of 0.35 and 1.42 for predicting no change", "least_change_taken_as_resolved": "0.95 eV"}}}, "warnings": ["Spin–orbit coupling may close or invert Ge₂Sb₂Te₅'s gap, which these edges don't allow for, so they may be out by a few tenths of an eV.", "Only those faces of SrN₂O₆ that have small cells were tried, so it may have one of lower energy.", "Ge₂Sb₂Te₅ is a small ordered cell, which stands for a crystal whose mixed atoms are usually disordered. Its gap and band edges may differ from a random one's by a few tenths of an eV.", "Nothing tests how far the two crystals would react in time, or whether this interface could be grown. Other faces, endings or oxygen contents can give very different values."], "substrate": {"formula": "SrN2O6", "space_group": "Pa-3", "lattice_lengths_A": [7.684, 7.684, 7.684], "face": "(111)", "cells_in_the_ending": 1, "outer_planes_before_relaxing": "O₆, N₃ at 0.6 Å, NO₆ at 1.9 Å, Sr₄NO₃ at 2.2 Å", "on_the_relaxed_bare_face": "each element's outermost atom lies at a depth of 0.0 Å for O, 0.6 Å for N and 2.0 Å for Sr", "hse06_gap_eV": 5.78, "r2scan_rvv10_gap_without_spin_orbit_coupling_eV": 4.31, "spin_orbit_coupling_included": true, "bare_ionisation_energy_eV": 9.89, "bare_electron_affinity_eV": 4.11}, "film": {"formula": "Ge2Sb2Te5", "space_group": "P-3m1", "lattice_lengths_A": [4.243, 4.243, 17.33], "face": "(0001)", "cells_in_the_ending": 1, "outer_planes_before_relaxing": "Te, Sb at 1.7 Å", "on_the_relaxed_bare_face": "each element's outermost atom lies at a depth of 0.0 Å for Te, 1.8 Å for Sb and 5.5 Å for Ge", "note": "The lattice lengths are the unstrained crystal's, and the bare levels the strained film's.", "hse06_gap_eV": 0.33, "r2scan_rvv10_gap_without_spin_orbit_coupling_eV": 0.37, "spin_orbit_coupling_included": true, "bare_ionisation_energy_eV": 4.5, "bare_electron_affinity_eV": 4.17}, "fit": "7 cells of Ge₂Sb₂Te₅(0001) on 1 of SrN₂O₆(111), with [1-540] along [10-1], in 102.3 Å² and 306 atoms; the film is strained by −3.2% and −3.2% in the plane and +3.4% along its normal", "values": {"valence_offset_eV": 4.97, "conduction_offset_eV": -0.48, "work_of_separation_J_per_m2": 0.17, "shortest_distance_across_A": 3.3, "interface_dipole_eV": -0.42, "alignment": "straddling (type I), with the lower conduction edge in Ge₂Sb₂Te₅ and the higher valence edge in Ge₂Sb₂Te₅"}, "standard_errors": {}, "definitions": {"valence_offset_eV": "The film's valence edge less the substrate's.", "conduction_offset_eV": "The film's conduction edge less the substrate's.", "work_of_separation_J_per_m2": "The energy to part the interface into two relaxed slabs, with the film still strained.", "shortest_distance_across_A": "The shortest distance between an atom of the substrate and one of the film.", "interface_dipole_eV": "How far joining raises the film's levels against the substrate's, from where a common vacuum level puts them."}, "search": ["the learned potential PET-MAD, with D3's dispersion, relaxed 32 placings, and has a work of separation of 0.29 J/m² for this one", "SrN₂O₆ ends, before relaxing and in one cell of its face, in O₆, N₃ at 0.6 Å, NO₆ at 1.9 Å, Sr₄NO₃ at 2.2 Å", "Ge₂Sb₂Te₅ ends, before relaxing and in one cell of its face, in Te, Sb at 1.7 Å"], "other_endings": [], "bonding": "shortest distance across 3.30 Å (Te–O, the film's atom first); contacts within 1.17 times their covalent radii and 0.7 Å of both atoms' shortest: none", "structure": {"cell_A": [[10.867, 0.0, 0.0], [-5.433, 9.411, 0.0], [0.0, 0.0, 71.68]], "symbols": "O O O O O O N N N O O O N O O O Sr Sr Sr Sr O O O N O O O N N N O O O O O O O O O O O O N N N O O O N O O O Sr Sr Sr Sr O O O N O O O N N N O O O O O O O O O O O O N N N O O O N O O O Sr Sr Sr Sr O O O N O O O N N N O O O O O O O O O O O O N N N O O O N O O O Sr Sr Sr Sr O O O N O O O N N N O O O O O O O O O O O O N N N O O O N O O O Sr Sr Sr Sr O O O N O O O N N N O O O O O O Te Sb Te Ge Te Ge Te Sb Te Te Sb Te Ge Te Ge Te Sb Te Te Sb Te Ge Te Ge Te Sb Te Te Sb Te Ge Te Ge Te Sb Te Te Sb Te Ge Te Ge Te Sb Te Te Sb Te Ge Te Ge Te Sb Te Te Sb Te Ge Te Ge Te Sb Te Te Sb Te Ge Te Ge Te Sb Te Te Sb Te Ge Te Ge Te Sb Te Te Sb Te Ge Te Ge Te Sb Te Te Sb Te Ge Te Ge Te Sb Te Te Sb Te Ge Te Ge Te Sb Te Te Sb Te Ge Te Ge Te Sb Te Te Sb Te Ge Te Ge Te Sb Te", "substrate_atoms": 180, "positions_from_the_learned_potential_A": [[3.96, 6.55, 7.29], [3.21, 0.15, 7.28], [9.08, 2.73, 7.28], [-1.39, 7.55, 7.25], [-0.44, 4.44, 7.24], [1.8, 6.83, 7.24], [-1.68, 8.59, 7.84], [-1.19, 3.68, 7.84], [2.84, 6.57, 7.85], [-1.38, 3.85, 9.09], [2.78, 6.3, 9.1], [-1.42, 8.68, 9.09], [10.86, 0.0, 9.08], [-4.43, 8.67, 9.1], [0.13, 1.24, 9.07], [4.28, 8.91, 9.09], [0.0, 6.27, 9.17], [5.36, 6.28, 9.42], [2.75, 1.5, 9.41], [8.18, 1.63, 9.42], [4.31, 3.71, 9.04], [5.48, 1.89, 9.06], [6.48, 3.81, 9.08], [5.42, 3.14, 9.06], [1.39, 8.74, 9.62], [-2.85, 6.25, 9.62], [1.44, 3.83, 9.62], [1.74, 4.09, 10.8], [1.01, 8.87, 10.8], [-2.76, 5.86, 10.8], [1.28, 5.1, 11.37], [0.36, 7.96, 11.37], [-1.65, 5.76, 11.36], [7.06, 5.58, 11.45], [2.52, 3.33, 11.43], [6.73, 0.51, 11.43], [3.8, 0.62, 11.67], [8.44, 2.99, 11.67], [4.06, 5.81, 11.67], [9.59, 1.15, 11.7], [5.08, 7.73, 11.7], [1.64, 0.55, 11.7], [9.18, 2.18, 12.27], [4.39, 6.86, 12.28], [2.73, 0.37, 12.28], [4.02, 7.03, 13.45], [-2.67, 9.38, 13.45], [-1.35, 2.41, 13.45], [5.43, 3.14, 13.65], [6.5, 2.47, 13.65], [5.48, 4.4, 13.65], [4.32, 2.55, 13.65], [-0.0, 0.0, 13.79], [5.43, 0.0, 13.79], [-2.72, 4.71, 13.79], [2.72, 4.71, 13.79], [-1.07, 6.95, 13.94], [-0.05, 5.02, 13.94], [1.11, 6.86, 13.94], [0.0, 6.27, 13.94], [1.41, 2.38, 14.14], [8.1, 0.03, 14.14], [6.79, 7.0, 14.14], [-3.74, 7.25, 15.32], [1.03, 2.54, 15.32], [2.72, 9.03, 15.32], [-4.13, 8.31, 15.88], [0.3, 1.68, 15.88], [3.83, 8.83, 15.88], [1.65, 8.8, 15.96], [-3.02, 6.44, 15.96], [1.36, 3.58, 15.96], [-1.65, 3.75, 16.07], [3.02, 6.11, 16.07], [-1.36, 8.97, 16.07], [4.13, 4.23, 16.15], [5.13, 1.46, 16.15], [7.04, 3.72, 16.15], [3.74, 5.3, 16.7], [4.41, 0.59, 16.7], [8.15, 3.52, 16.7], [4.02, 0.76, 17.89], [8.2, 3.1, 17.89], [4.08, 5.55, 17.89], [0.0, 6.27, 18.08], [1.07, 5.6, 18.08], [0.05, 7.53, 18.08], [-1.11, 5.69, 18.08], [5.43, 3.14, 18.23], [0.0, 3.14, 18.23], [2.72, 7.84, 18.23], [-2.72, 7.84, 18.23], [9.8, 0.67, 18.38], [5.39, 8.15, 18.38], [1.11, 0.59, 18.38], [-0.0, 0.0, 18.38], [6.85, 5.51, 18.57], [2.67, 3.17, 18.57], [6.79, 0.72, 18.57], [7.12, 0.98, 19.76], [6.46, 5.68, 19.76], [2.72, 2.75, 19.76], [6.74, 2.04, 20.31], [5.73, 4.82, 20.31], [3.83, 2.56, 20.31], [1.65, 2.53, 20.39], [7.85, 0.17, 20.39], [6.8, 6.72, 20.39], [3.78, 6.88, 20.51], [-2.42, 9.25, 20.51], [-1.36, 2.69, 20.51], [-1.3, 7.37, 20.59], [-0.3, 4.6, 20.59], [1.6, 6.85, 20.59], [-1.69, 8.43, 21.14], [-1.03, 3.73, 21.14], [2.72, 6.66, 21.14], [-1.41, 3.9, 22.33], [2.76, 6.24, 22.33], [-1.35, 8.69, 22.33], [-0.0, 0.0, 22.52], [-4.37, 8.74, 22.52], [0.05, 1.26, 22.52], [4.32, 8.82, 22.52], [0.0, 6.27, 22.67], [5.43, 6.27, 22.67], [2.72, 1.57, 22.67], [8.15, 1.57, 22.67], [4.37, 3.81, 22.81], [5.39, 1.88, 22.81], [6.55, 3.72, 22.81], [5.43, 3.14, 22.82], [1.41, 8.65, 23.01], [-2.76, 6.31, 23.01], [1.35, 3.86, 23.01], [1.66, 4.07, 24.19], [1.08, 8.82, 24.19], [-2.74, 5.94, 24.19], [1.22, 5.08, 24.79], [0.43, 7.93, 24.8], [-1.64, 5.83, 24.8], [7.06, 5.7, 24.8], [2.42, 3.28, 24.8], [6.84, 0.45, 24.8], [3.79, 0.62, 25.02], [8.43, 2.97, 25.02], [4.09, 5.85, 25.03], [9.62, 1.17, 25.16], [5.06, 7.78, 25.16], [1.63, 0.53, 25.16], [9.17, 2.2, 25.68], [4.4, 6.87, 25.69], [2.74, 0.4, 25.69], [4.01, 6.97, 26.88], [2.84, 0.03, 26.88], [-1.41, 2.49, 26.87], [5.43, 3.16, 27.29], [6.57, 2.64, 27.28], [5.31, 4.4, 27.3], [4.42, 2.43, 27.26], [0.01, 0.03, 27.27], [0.08, 9.4, 26.98], [-2.73, 4.79, 26.98], [2.66, 4.68, 26.97], [-1.03, 7.02, 27.65], [-0.11, 5.05, 27.65], [1.13, 6.83, 27.65], [-0.0, 6.3, 27.66], [1.39, 2.44, 27.42], [8.09, 0.02, 27.42], [-4.04, 7.02, 27.42], [6.66, 6.83, 28.65], [1.68, 2.38, 28.65], [8.01, 0.31, 28.65], [6.03, 7.67, 29.31], [1.31, 1.4, 29.32], [9.04, 0.48, 29.3], [6.87, 0.42, 29.17], [7.14, 5.8, 29.17], [2.34, 3.31, 29.17], [-3.09, 9.03, 64.44], [-0.76, 8.59, 62.67], [-2.31, 6.8, 60.58], [-3.09, 9.03, 58.88], [-0.76, 8.59, 57.1], [-2.31, 6.79, 55.33], [-3.09, 9.03, 53.62], [-0.76, 8.59, 51.52], [-2.31, 6.79, 49.76], [-3.09, 9.03, 46.54], [-0.76, 8.58, 44.77], [-2.32, 6.79, 42.68], [-3.09, 9.03, 40.96], [-0.76, 8.59, 39.19], [-2.31, 6.79, 37.42], [-3.08, 9.03, 35.72], [-0.76, 8.59, 33.61], [-2.3, 6.83, 31.87], [-0.76, 2.31, 64.44], [1.57, 1.87, 62.67], [0.01, 0.07, 60.58], [-0.76, 2.31, 58.88], [1.57, 1.86, 57.1], [0.02, 0.07, 55.33], [-0.76, 2.31, 53.62], [1.57, 1.86, 51.52], [0.02, 0.07, 49.76], [-0.76, 2.31, 46.54], [1.57, 1.86, 44.77], [0.01, 0.07, 42.68], [-0.76, 2.31, 40.96], [1.57, 1.86, 39.19], [0.02, 0.07, 37.42], [-0.76, 2.32, 35.72], [1.58, 1.86, 33.65], [0.02, 0.07, 31.95], [3.9, 7.69, 64.44], [6.23, 7.24, 62.67], [4.67, 5.45, 60.58], [3.89, 7.69, 58.88], [6.22, 7.24, 57.1], [4.67, 5.45, 55.33], [3.9, 7.69, 53.62], [6.23, 7.24, 51.52], [4.67, 5.45, 49.76], [3.89, 7.69, 46.54], [6.22, 7.24, 44.77], [4.67, 5.45, 42.68], [3.89, 7.69, 40.96], [6.22, 7.24, 39.19], [4.67, 5.45, 37.42], [3.89, 7.69, 35.72], [6.22, 7.23, 33.64], [4.67, 5.45, 31.84], [7.0, 5.0, 64.44], [-1.53, 4.55, 62.67], [7.78, 2.76, 60.58], [7.0, 5.0, 58.88], [-1.54, 4.55, 57.1], [7.78, 2.76, 55.33], [7.0, 5.0, 53.62], [-1.53, 4.55, 51.52], [7.78, 2.76, 49.76], [7.0, 5.0, 46.54], [-1.54, 4.55, 44.77], [7.77, 2.76, 42.68], [7.0, 5.0, 40.96], [-1.54, 4.55, 39.19], [7.78, 2.76, 37.42], [7.0, 4.99, 35.75], [-1.54, 4.55, 33.61], [7.78, 2.76, 31.84], [6.23, 0.97, 64.44], [8.56, 0.52, 62.67], [1.57, 8.14, 60.58], [6.22, 0.97, 58.88], [8.55, 0.52, 57.1], [1.57, 8.13, 55.33], [6.23, 0.97, 53.62], [8.56, 0.52, 51.52], [1.57, 8.14, 49.76], [6.22, 0.97, 46.54], [8.55, 0.52, 44.77], [1.56, 8.14, 42.68], [6.22, 0.97, 40.96], [8.55, 0.52, 39.19], [1.57, 8.13, 37.42], [6.22, 0.98, 35.75], [8.55, 0.53, 33.64], [1.59, 8.11, 31.88], [0.02, 6.35, 64.44], [2.35, 5.9, 62.67], [0.79, 4.11, 60.58], [0.01, 6.34, 58.88], [2.34, 5.9, 57.1], [0.79, 4.1, 55.33], [0.02, 6.34, 53.62], [2.35, 5.9, 51.52], [0.79, 4.1, 49.76], [0.01, 6.34, 46.54], [2.34, 5.9, 44.77], [0.79, 4.1, 42.68], [0.01, 6.34, 40.96], [2.34, 5.9, 39.19], [0.79, 4.1, 37.42], [0.02, 6.34, 35.72], [2.35, 5.88, 33.62], [0.76, 4.09, 31.87], [3.12, 3.66, 64.44], [5.45, 3.21, 62.67], [3.9, 1.42, 60.58], [3.12, 3.65, 58.88], [5.45, 3.21, 57.1], [3.9, 1.41, 55.33], [3.12, 3.65, 53.62], [5.45, 3.21, 51.52], [3.9, 1.41, 49.76], [3.12, 3.66, 46.54], [5.45, 3.21, 44.77], [3.89, 1.42, 42.68], [3.12, 3.65, 40.96], [5.45, 3.21, 39.19], [3.9, 1.41, 37.42], [3.13, 3.66, 35.76], [5.45, 3.2, 33.59], [3.89, 1.41, 31.85]], "relaxed_positions_A": [[3.96, 6.55, 7.29], [3.21, 0.15, 7.28], [9.08, 2.73, 7.28], [-1.39, 7.55, 7.25], [-0.44, 4.44, 7.24], [1.8, 6.83, 7.24], [-1.68, 8.59, 7.84], [-1.19, 3.68, 7.84], [2.84, 6.57, 7.85], [-1.38, 3.85, 9.09], [2.78, 6.3, 9.1], [-1.42, 8.68, 9.09], [10.86, 0.0, 9.08], [-4.43, 8.67, 9.1], [0.13, 1.24, 9.07], [4.28, 8.91, 9.09], [0.0, 6.27, 9.17], [5.36, 6.28, 9.42], [2.75, 1.5, 9.41], [8.18, 1.63, 9.42], [4.31, 3.71, 9.04], [5.48, 1.89, 9.06], [6.48, 3.81, 9.08], [5.42, 3.14, 9.06], [1.39, 8.74, 9.62], [-2.85, 6.25, 9.62], [1.44, 3.83, 9.62], [1.74, 4.09, 10.8], [1.01, 8.87, 10.8], [-2.76, 5.86, 10.8], [1.28, 5.1, 11.37], [0.36, 7.96, 11.37], [-1.65, 5.76, 11.36], [7.06, 5.58, 11.45], [2.52, 3.33, 11.43], [6.73, 0.51, 11.43], [3.8, 0.62, 11.67], [8.44, 2.99, 11.67], [4.06, 5.81, 11.67], [9.59, 1.15, 11.7], [5.08, 7.73, 11.7], [1.64, 0.55, 11.7], [9.18, 2.18, 12.27], [4.39, 6.86, 12.28], [2.73, 0.37, 12.28], [4.02, 7.03, 13.45], [-2.67, 9.38, 13.45], [-1.35, 2.41, 13.45], [5.43, 3.14, 13.65], [6.5, 2.47, 13.65], [5.48, 4.4, 13.65], [4.32, 2.55, 13.65], [0.0, 0.0, 13.79], [5.43, 0.0, 13.79], [-2.72, 4.71, 13.79], [2.72, 4.71, 13.79], [-1.07, 6.95, 13.94], [-0.05, 5.02, 13.94], [1.11, 6.86, 13.94], [0.0, 6.27, 13.94], [1.41, 2.38, 14.14], [8.1, 0.03, 14.14], [6.79, 7.0, 14.14], [-3.74, 7.25, 15.32], [1.03, 2.54, 15.32], [2.72, 9.03, 15.32], [-4.13, 8.31, 15.88], [0.3, 1.68, 15.88], [3.83, 8.83, 15.88], [1.65, 8.8, 15.96], [-3.02, 6.44, 15.96], [1.36, 3.58, 15.96], [-1.65, 3.75, 16.07], [3.02, 6.11, 16.07], [-1.36, 8.97, 16.07], [4.13, 4.23, 16.15], [5.13, 1.46, 16.15], [7.04, 3.72, 16.15], [3.74, 5.3, 16.7], [4.41, 0.59, 16.7], [8.15, 3.52, 16.7], [4.02, 0.76, 17.89], [8.2, 3.1, 17.89], [4.08, 5.55, 17.89], [0.0, 6.27, 18.08], [1.07, 5.6, 18.08], [0.05, 7.53, 18.08], [-1.11, 5.69, 18.08], [5.43, 3.14, 18.23], [0.0, 3.14, 18.23], [2.72, 7.84, 18.23], [-2.72, 7.84, 18.23], [9.8, 0.67, 18.38], [5.39, 8.15, 18.38], [1.11, 0.59, 18.38], [0.0, 0.0, 18.38], [6.85, 5.51, 18.57], [2.67, 3.17, 18.57], [6.79, 0.72, 18.57], [7.12, 0.98, 19.76], [6.46, 5.68, 19.76], [2.72, 2.75, 19.76], [6.74, 2.04, 20.31], [5.73, 4.82, 20.31], [3.83, 2.56, 20.31], [1.65, 2.53, 20.39], [7.85, 0.17, 20.39], [6.8, 6.72, 20.39], [3.78, 6.88, 20.51], [-2.42, 9.25, 20.51], [-1.36, 2.69, 20.51], [-1.3, 7.37, 20.59], [-0.3, 4.6, 20.59], [1.6, 6.85, 20.59], [-1.69, 8.43, 21.14], [-1.03, 3.73, 21.14], [2.72, 6.66, 21.14], [-1.41, 3.9, 22.33], [2.76, 6.24, 22.33], [-1.35, 8.69, 22.33], [0.0, 0.0, 22.52], [-4.37, 8.74, 22.52], [0.05, 1.26, 22.52], [4.32, 8.82, 22.52], [0.0, 6.27, 22.67], [5.43, 6.27, 22.67], [2.72, 1.57, 22.67], [8.15, 1.57, 22.67], [4.37, 3.81, 22.81], [5.39, 1.88, 22.81], [6.55, 3.72, 22.81], [5.43, 3.14, 22.82], [1.41, 8.65, 23.01], [-2.76, 6.31, 23.01], [1.35, 3.86, 23.01], [1.68, 4.1, 24.19], [1.05, 8.83, 24.19], [-2.74, 5.91, 24.19], [1.25, 5.12, 24.77], [0.38, 7.94, 24.78], [-1.63, 5.78, 24.78], [7.07, 5.65, 24.8], [2.45, 3.31, 24.79], [6.79, 0.47, 24.79], [3.81, 0.64, 24.96], [8.41, 2.98, 24.96], [4.09, 5.8, 24.97], [9.58, 1.17, 25.04], [5.08, 7.73, 25.05], [1.65, 0.54, 25.05], [9.15, 2.2, 25.6], [4.4, 6.84, 25.6], [2.76, 0.4, 25.61], [4.02, 6.98, 26.78], [2.82, 0.02, 26.8], [-1.41, 2.46, 26.78], [5.43, 3.15, 27.18], [6.55, 2.58, 27.16], [5.37, 4.4, 27.19], [4.38, 2.48, 27.17], [0.0, 0.02, 27.2], [0.06, 9.4, 27.03], [-2.72, 4.78, 27.04], [2.67, 4.69, 27.03], [-1.06, 6.98, 27.54], [-0.06, 5.04, 27.53], [1.12, 6.86, 27.54], [-0.0, 6.3, 27.54], [1.38, 2.43, 27.31], [8.09, 0.01, 27.32], [-4.04, 7.02, 27.31], [6.58, 6.84, 28.54], [1.68, 2.3, 28.54], [8.05, 0.35, 28.55], [5.88, 7.66, 29.14], [1.33, 1.27, 29.14], [9.12, 0.56, 29.14], [6.94, 0.45, 29.1], [7.06, 5.84, 29.1], [2.32, 3.22, 29.1], [-3.09, 9.02, 64.45], [-0.76, 8.58, 62.69], [-2.31, 6.78, 60.6], [-3.09, 9.02, 58.89], [-0.76, 8.57, 57.12], [-2.31, 6.78, 55.35], [-3.09, 9.02, 53.64], [-0.76, 8.57, 51.54], [-2.31, 6.78, 49.77], [-3.09, 9.02, 46.55], [-0.76, 8.57, 44.79], [-2.31, 6.78, 42.69], [-3.09, 9.02, 40.98], [-0.76, 8.57, 39.21], [-2.31, 6.78, 37.44], [-3.1, 9.03, 35.71], [-0.75, 8.57, 33.64], [-2.29, 6.82, 31.88], [-0.76, 2.3, 64.45], [1.57, 1.85, 62.69], [0.02, 0.06, 60.6], [-0.76, 2.3, 58.89], [1.57, 1.85, 57.12], [0.02, 0.06, 55.35], [-0.76, 2.3, 53.64], [1.57, 1.85, 51.54], [0.02, 0.06, 49.77], [-0.76, 2.3, 46.55], [1.57, 1.85, 44.79], [0.01, 0.06, 42.69], [-0.76, 2.3, 40.98], [1.57, 1.85, 39.21], [0.02, 0.06, 37.44], [-0.76, 2.31, 35.71], [1.57, 1.84, 33.65], [0.02, 0.06, 31.94], [3.9, 7.68, 64.45], [6.23, 7.23, 62.69], [4.67, 5.44, 60.6], [3.9, 7.68, 58.89], [6.22, 7.23, 57.12], [4.67, 5.43, 55.35], [3.9, 7.68, 53.64], [6.23, 7.23, 51.54], [4.68, 5.44, 49.77], [3.89, 7.68, 46.55], [6.22, 7.23, 44.79], [4.67, 5.44, 42.69], [3.9, 7.68, 40.98], [6.22, 7.23, 39.21], [4.67, 5.43, 37.44], [3.89, 7.68, 35.71], [6.22, 7.23, 33.65], [4.65, 5.43, 31.87], [7.0, 4.99, 64.45], [-1.53, 4.54, 62.69], [7.78, 2.75, 60.6], [7.0, 4.99, 58.89], [-1.54, 4.54, 57.12], [7.78, 2.74, 55.35], [7.0, 4.99, 53.64], [-1.53, 4.54, 51.54], [7.78, 2.75, 49.77], [7.0, 4.99, 46.55], [-1.54, 4.54, 44.79], [7.78, 2.75, 42.69], [7.0, 4.99, 40.98], [-1.54, 4.54, 39.21], [7.78, 2.74, 37.44], [6.99, 4.99, 35.75], [-1.54, 4.55, 33.63], [7.78, 2.77, 31.86], [6.23, 0.96, 64.45], [8.56, 0.51, 62.69], [1.57, 8.13, 60.6], [6.22, 0.95, 58.89], [8.55, 0.51, 57.12], [1.57, 8.12, 55.35], [6.23, 0.95, 53.64], [8.56, 0.51, 51.54], [1.57, 8.12, 49.77], [6.22, 0.95, 46.55], [8.55, 0.51, 44.79], [1.57, 8.13, 42.69], [6.22, 0.95, 40.98], [8.55, 0.51, 39.21], [1.57, 8.12, 37.44], [6.22, 0.98, 35.75], [8.56, 0.51, 33.65], [1.59, 8.09, 31.89], [0.02, 6.33, 64.45], [2.35, 5.89, 62.69], [0.79, 4.09, 60.6], [0.01, 6.33, 58.89], [2.34, 5.88, 57.12], [0.79, 4.09, 55.35], [0.02, 6.33, 53.64], [2.35, 5.88, 51.54], [0.79, 4.09, 49.77], [0.01, 6.33, 46.55], [2.34, 5.88, 44.79], [0.79, 4.09, 42.69], [0.01, 6.33, 40.98], [2.34, 5.88, 39.21], [0.79, 4.09, 37.44], [0.01, 6.34, 35.74], [2.34, 5.87, 33.64], [0.76, 4.09, 31.88], [3.12, 3.64, 64.45], [5.45, 3.2, 62.69], [3.9, 1.41, 60.6], [3.12, 3.64, 58.89], [5.45, 3.2, 57.12], [3.9, 1.4, 55.35], [3.12, 3.64, 53.64], [5.45, 3.2, 51.54], [3.9, 1.4, 49.77], [3.12, 3.64, 46.55], [5.45, 3.19, 44.79], [3.89, 1.4, 42.69], [3.12, 3.64, 40.98], [5.45, 3.2, 39.21], [3.9, 1.4, 37.44], [3.13, 3.64, 35.75], [5.45, 3.19, 33.61], [3.91, 1.39, 31.86]], "largest_force_eV_per_A": 0.212}, "run_times": ["structure search with the learned potential PET-MAD and D3 (306 atoms): 1,130 s on 16 vCPUs (AMD EPYC).", "r²SCAN+rVV10 potentials and edges of a bulk crystal in our DFT code, 2 runs (9 to 36 atoms): 6 to 9 s each on 16 vCPUs (AMD EPYC).", "HSE06 band edges of a bulk crystal in our DFT code (36 atoms): 16 s on 60 vCPUs (AMD EPYC).", "HSE06 band edges of a bulk crystal in our DFT code (9 atoms): 17 s on 16 vCPUs (AMD EPYC).", "r²SCAN+rVV10 relaxation of a slab in our DFT code, 3 runs (126 to 306 atoms): 225 to 2,757 s each on 16 vCPUs (AMD EPYC).", "r²SCAN+rVV10 single point of a slab in our DFT code, 3 runs (126 to 306 atoms): 98 to 745 s each on 16 vCPUs (AMD EPYC)."]}